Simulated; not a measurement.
{"formula": "Ba2PoO5", "space_group": "C2/c", "property": "band gap", "method": {"name": "HSE06, without phonons or spin–orbit coupling, but for the values that name the coupling", "program": "dft", "known_error": "In our tests on 150 semiconductors to which it gave 1 to 4 eV, HSE06 missed the measured gap by 0.3 eV on average, and was up to about 1 eV too narrow in ionic ones."}, "notes": ["The change that spin–orbit coupling makes to the gap is from HSE06 made self-consistent with it.", "Coordinates of k are in the reciprocal axes of the conventional cell.", "The remaining notes are on the crystal's structure and ground state.", "Nearly all the compounds of Po from which the hull is built are copies of like elements' compounds, so a missing competing phase is likelier than usual."], "structure": {"cell": {"a": 13.281, "b": 6.229, "c": 7.923, "beta": 123.57}, "sites": [["Ba", "8f", 0.1618, 0.4928, 0.4856], ["Po", "4a", 0, 0, 0], ["O", "4e", 0, 0.8578, 0.25], ["O", "8f", 0.0557, 0.2908, 0.1305], ["O", "8f", 0.1739, 0.0959, 0.6271]], "relaxed_in": "r²SCAN", "starting_structure": "a guess, made by putting other elements into another crystal's structure, with its cell estimated from like compounds, by learned potentials and a fit to DFT's volumes"}, "values": {"band_gap_eV": 2.73, "gap_type": "indirect", "valence_top_at": "zone-boundary point k = (0.5, 0.5, 0)", "conduction_bottom_at": "Γ", "least_direct_gap_eV": 2.79, "least_direct_gap_at": "Γ", "band_gap_with_spin_orbit_eV": 2.75, "least_direct_gap_with_spin_orbit_eV": 2.83}, "ground_state": {"method": "r²SCAN", "program": "dft", "energy_above_hull_meV_per_atom": 7, "band_gap_eV": 1.76, "band_gap_with_spin_orbit_eV": 1.78, "magnetic_order": "none"}, "run_times": {"this_property": ["HSE06 single point with band energies, 2 runs (16 atoms): 13 s (16 k-points, bands at 1 k-point) and 64 s (36 k-points, bands at 4 k-points) on 16 vCPUs (Intel Xeon).", "HSE06+SOC single point with band energies (16 atoms, 16 k-points, bands at 1 k-point): 4.6 min on 16 vCPUs (Intel Xeon).", "Together these used 94 vCPU-minutes."]}}